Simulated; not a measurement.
{"material": "amorphous Si₆₆La₃₄ oxide", "family": "silicate, aluminate and oxynitride glasses", "design": {"Al": 0, "Mg": 0, "Sr": 0, "La": 34, "Y": 0, "Sc": 0, "Ta": 0, "Ti": 0, "nitrogen": 0}, "nominal_atomic_percent": {"Si": 23.32, "La": 12.01, "O": 64.66}, "method": "One small cell of this glass, which a learned potential quenched from the melt. r²SCAN in the DFT code relaxed the atoms without spin, in a cell whose volume the potential had set, and HSE06 was run on the result. A gap lies between a cell's highest filled and lowest empty levels at Γ, so tail and defect states count. The formation energy is from the elements' crystals and O₂ and N₂ molecules, with no correction. The quench is many orders of magnitude faster than any real melt's, and the glass has no hydrogen or pores, so a deposited film may be denser or lighter. This composition may crystallise or unmix when it is really melted.", "check_against_measurements": "None of these values has been checked against measurements.", "atoms_in_the_cell": {"La": 10, "O": 53, "Si": 19}, "shows_crystalline_order": false, "formation_energy_ev_per_atom": -3.205, "r2scan_gap_ev": 4.503, "hse06_gap_ev": 5.91, "relaxation": {"converged": true, "steps": 8, "energy_change_ev": -0.123, "largest_force_left_ev_per_angstrom": 0.04}, "structure_from_the_learned_potential": {"cubic_cell_side_angstrom": 10.713, "positions_angstrom": {"La": [[6.43, 8.752, 5.08], [8.557, 8.407, 8.394], [0.486, 5.208, 6.413], [2.964, 0.791, 1.818], [0.048, 0.488, 5.7], [8.383, 5.243, 4.02], [2.977, 1.717, 8.573], [2.401, 8.05, 4.257], [0.78, 4.976, 0.782], [6.663, 1.077, 6.9]], "O": [[9.901, 1.538, 3.334], [2.715, 10.439, 4.085], [10.039, 6.656, 0.303], [5.553, 3.403, 4.534], [2.344, 4.637, 9.564], [2.421, 0.396, 6.587], [6.548, 6.547, 3.628], [8.74, 4.963, 6.303], [9.918, 4.185, 2.527], [10.552, 6.917, 7.949], [1.812, 7.609, 6.489], [4.678, 2.691, 7.011], [9.047, 1.246, 7.337], [0.216, 9.167, 4.337], [9.472, 7.871, 2.571], [0.148, 9.209, 0.616], [6.123, 5.454, 6.44], [1.849, 0.423, 10.372], [0.686, 2.115, 7.977], [1.88, 6.674, 1.975], [4.458, 7.358, 5.634], [10.151, 0.144, 9.448], [0.256, 3.364, 4.826], [5.694, 4.044, 1.992], [3.403, 6.922, 10.497], [4.941, 0.059, 5.495], [2.941, 9.09, 1.509], [7.958, 0.356, 4.703], [4.925, 4.789, 10.209], [7.425, 4.077, 0.028], [6.464, 8.724, 2.269], [6.202, 10.243, 0.151], [6.939, 1.684, 9.645], [3.269, 2.189, 4.908], [7.099, 9.467, 7.101], [4.388, 1.58, 10.674], [4.085, 6.103, 8.06], [8.048, 0.133, 2.021], [7.322, 3.708, 8.098], [5.039, 0.338, 8.558], [5.018, 1.494, 2.657], [7.483, 2.512, 3.128], [10.444, 9.334, 7.039], [1.34, 2.775, 2.25], [7.656, 6.374, 8.359], [3.627, 4.798, 5.791], [1.348, 8.93, 8.967], [6.492, 6.328, 0.984], [9.344, 2.718, 9.576], [0.011, 6.509, 4.499], [8.334, 8.753, 0.387], [4.346, 7.116, 2.311], [8.565, 7.79, 4.985]], "Si": [[9.931, 7.926, 4.163], [0.072, 2.981, 3.246], [4.286, 3.287, 5.573], [0.785, 8.209, 7.581], [5.958, 7.142, 2.275], [8.304, 1.091, 3.322], [5.846, 2.784, 3.027], [7.478, 5.171, 7.338], [10.017, 1.569, 8.595], [5.592, 0.774, 9.997], [7.759, 3.081, 9.537], [0.751, 10.022, 10.043], [3.092, 7.521, 1.276], [3.652, 5.595, 9.551], [4.57, 6.003, 6.504], [3.413, 0.559, 5.302], [9.753, 8.064, 0.985], [6.091, 4.79, 0.604], [7.264, 9.693, 1.214]]}}, "structure_relaxed_by_dft": {"cubic_cell_side_angstrom": 10.713, "positions_angstrom": {"La": [[6.435, 8.767, 5.109], [8.542, 8.413, 8.446], [0.483, 5.24, 6.424], [2.975, 0.781, 1.811], [0.015, 0.507, 5.741], [8.365, 5.254, 4.002], [2.988, 1.663, 8.564], [2.405, 8.041, 4.276], [0.753, 5.02, 0.794], [6.638, 1.102, 6.89]], "O": [[9.914, 1.57, 3.326], [2.771, 10.389, 4.047], [10.039, 6.728, 0.239], [5.546, 3.371, 4.511], [2.346, 4.628, 9.632], [2.423, 0.396, 6.539], [6.531, 6.564, 3.635], [8.703, 4.964, 6.284], [9.923, 4.217, 2.536], [10.511, 6.906, 7.928], [1.792, 7.59, 6.519], [4.643, 2.676, 6.969], [9.027, 1.231, 7.376], [0.239, 9.167, 4.332], [9.497, 7.822, 2.584], [0.171, 9.244, 0.693], [6.094, 5.409, 6.443], [1.845, 0.425, 10.366], [0.683, 2.037, 8.006], [1.882, 6.72, 1.941], [4.447, 7.325, 5.636], [10.129, 0.12, 9.482], [0.274, 3.38, 4.823], [5.694, 4.021, 1.969], [3.431, 6.923, 10.482], [4.962, 0.062, 5.483], [2.983, 9.115, 1.447], [8.014, 0.391, 4.725], [4.938, 4.78, 10.2], [7.45, 4.103, 0.035], [6.456, 8.725, 2.257], [6.218, 10.268, 0.154], [6.936, 1.717, 9.659], [3.271, 2.156, 4.826], [7.135, 9.481, 7.091], [4.375, 1.576, 10.662], [4.03, 6.017, 8.034], [8.025, 0.148, 2.058], [7.333, 3.718, 8.107], [5.084, 0.349, 8.549], [5.067, 1.457, 2.642], [7.5, 2.536, 3.14], [10.432, 9.336, 7.052], [1.355, 2.788, 2.26], [7.604, 6.391, 8.34], [3.606, 4.775, 5.733], [1.266, 8.889, 9.014], [6.491, 6.324, 0.991], [9.353, 2.721, 9.586], [0.036, 6.507, 4.497], [8.355, 8.79, 0.418], [4.34, 7.132, 2.31], [8.574, 7.785, 4.994]], "Si": [[9.947, 7.925, 4.18], [0.092, 3.016, 3.244], [4.255, 3.258, 5.523], [0.753, 8.2, 7.596], [5.952, 7.148, 2.277], [8.328, 1.121, 3.335], [5.859, 2.759, 3.009], [7.459, 5.18, 7.335], [10.004, 1.532, 8.627], [5.602, 0.792, 10.001], [7.77, 3.096, 9.543], [0.738, 10.021, 10.08], [3.107, 7.545, 1.246], [3.648, 5.58, 9.559], [4.543, 5.962, 6.486], [3.428, 0.536, 5.267], [9.773, 8.09, 1.006], [6.098, 4.79, 0.598], [7.265, 9.711, 1.233]]}}, "run_times": ["a learned potential's quench at 7 K/ps in LAMMPS, 4 melts to a run, 4 runs (399 atoms): 3,177 to 3,825 s each on 4 vCPUs (AMD EPYC).", "a learned potential's quench of 6 small cells in LAMMPS (82 atoms): 244 s on 4 vCPUs (AMD EPYC).", "r²SCAN relaxation, 6 runs (82 atoms): 22 to 62 s each on 16 vCPUs (AMD EPYC).", "r²SCAN single point, 6 runs (82 atoms): 7 to 12 s each on 16 vCPUs (AMD EPYC).", "HSE06 single point, 6 runs (82 atoms): 16 to 23 s each on 16 vCPUs (AMD EPYC)."]}